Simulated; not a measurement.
{"material": "P-6m2 MoP(10-11) on Imma Zn₂SnO₄(100) [spinel (110)]", "family": "metals on semiconductors and insulators", "design": {"substrate": "Zn2SnO4", "film": "MoP", "fit": 1}, "method": "One abrupt interface between two stoichiometric slabs in vacuum, at 0 K, with the film strained to the substrate. Indices are on the axes of each space group's standard setting. Each crystal was relaxed beforehand in r²SCAN+rVV10 in VASP. The learned potential PET-MAD ranked its faces and endings, and with D3 chose the arrangement, and but for magnetic metals and some other magnets set the film's thinning and inner displacements and each slab's far face, which DFT holds as they are. r²SCAN+rVV10 in our DFT code (PAW, 480 eV, dipole correction) relaxed up to 6 Å on each side of the interface, and the same atoms of each slab alone, for up to three pairs of endings. The values are those of the pair with the highest work of separation less the cost of its two cuts, which is the potential's less what the bare slabs gain in DFT. Band edges are those of the unstrained bulk crystals in HSE06, plus any spin–orbit shift from r²SCAN in VASP, lined up by the atoms' potentials in each slab's middle, and followed to the interface along any field there.", "check_against_measurements": {"summary": "The barriers were compared with published measurements on 249 pairs, whatever face was measured and with a pair's two barriers related by its measured gap, and were 0.45 eV off for electrons and 0.53 for holes (root mean square), with the largest misses on wide gaps. Their differences between two substrates under one metal beat predicting none, though for electrons only narrowly without the gaps of over 5 eV, but those between two metals on one substrate didn't: they were 0.44 eV off against 0.38, though 70% of those measured at 0.2 eV or more had the right sign. The works were compared with those of 62 pairs, mostly from liquid drops on ceramics or glass and then raised by 28% (the median by which the solid metals' calculated surface energies exceed their liquids' measured surface tensions), and were 0.76 J/m² too high on average, most of all on nitrides, SiC and diamond, and their differences were worse than predicting none (1.04 against 0.54 J/m²). The dipole is unchecked. Where two metals' barriers were calculated to differ by 0.65 eV or more, the measured difference was typically a third of that, so a ranking of metals is the calculation's, and may not hold in real contacts. The 25 electron barriers that were calculated at 0.6 eV or less, with 1.5 eV or more for holes, were 0.5 eV too low on average. About a fifth of the library was added after this comparison: most of its magnets, ordered alloys and semimetals, every crystal of over 24 atoms, and those with Pr, Nd or a noble gas. Eleven electron barriers with those metals, seven of them Cr's, were then 0.77 eV off, or 0.43 without Cr on BN, which was 2.2 eV too low. Three more were stopped unfinished.", "properties": {"electron barrier": {"bar": "missed, with an error in a change of substrate of 0.63 eV, against a bar of 0.40 and 1.31 for predicting no change", "least_change_taken_as_resolved": "0.65 eV"}, "hole barrier": {"bar": "missed, with an error in a change of substrate of 0.80 eV, against a bar of 0.40 and 1.71 for predicting no change", "least_change_taken_as_resolved": "0.8 eV"}}, "failed": {"a barrier's change between two metals on one substrate": "an error of 0.44 eV, against a bar of 0.40 and 0.38 for predicting no change", "work of separation": "an error in a change of 1.04 J/m², against a bar of 0.45 and 0.54 for predicting no change"}}, "warnings": ["Zn₂SnO₄ is a small ordered cell, which stands for a crystal whose mixed atoms are usually disordered. Its gap and band edges may differ from a random one's by a few tenths of an eV.", "Nothing tests whether the two crystals would react, or whether this interface could be grown. Other faces, endings or oxygen contents can give very different values."], "caution": "Some of these results are doubtful; see the notes after them.", "substrate": {"formula": "Zn2SnO4", "space_group": "Imma", "lattice_lengths_A": [5.984, 6.236, 8.66], "face": "(100)", "cells_in_the_ending": 1, "outer_planes_before_relaxing": "ZnSnO₂, Zn₂O₄ at 1.5 Å, Zn₂Sn₂O₄ at 3.0 Å", "hse06_gap_eV": 2.82, "r2scan_rvv10_gap_without_spin_orbit_coupling_eV": 1.53, "spin_orbit_coupling_included": true, "bare_ionisation_energy_eV": 7.67, "bare_electron_affinity_eV": 4.85}, "film": {"formula": "MoP", "space_group": "P-6m2", "lattice_lengths_A": [3.229, 3.229, 3.18], "face": "(10-11)", "cells_in_the_ending": 1, "outer_planes_before_relaxing": "Mo, P at 0.4 Å, Mo at 2.1 Å, P at 2.5 Å", "note": "The lattice lengths are the unstrained crystal's, and the bare levels the strained film's.", "bare_work_function_eV": 4.67}, "fit": "4 cells of MoP(10-11) on 1 of Zn₂SnO₄(100), with [1-210] along [010], in 54.0 Å² and 160 atoms; the film is strained by +2.2% and −3.4% in the plane and +0.5% along its normal", "values": {"electron_barrier_eV": 0.36, "hole_barrier_eV": 2.46, "work_of_separation_J_per_m2": 2.17, "shortest_distance_across_A": 2.03, "interface_dipole_eV": -0.54}, "standard_errors": {"electron_barrier_eV": 0.2, "hole_barrier_eV": 0.2, "interface_dipole_eV": 0.2}, "definitions": {"electron_barrier_eV": "The substrate's conduction edge less the Fermi level.", "hole_barrier_eV": "The Fermi level less the substrate's valence edge.", "work_of_separation_J_per_m2": "The energy to part the interface into two relaxed slabs, with the film still strained.", "shortest_distance_across_A": "The shortest distance between an atom of the substrate and one of the film.", "interface_dipole_eV": "How far joining raises the film's levels against the substrate's, from where a common vacuum level puts them.", "standard_errors": "Rough allowances for tied endings, a field in a slab, charge in r²SCAN's bands or a semimetal's gap on the k-mesh. They aren't statistical, and leave out the method's own error."}, "search": ["the learned potential PET-MAD, with D3's dispersion, relaxed 32 placings of 2 pairs of endings, and has a work of separation of 2.19 J/m² for this one", "Zn₂SnO₄ ends, before relaxing and in one cell of its face, in ZnSnO₂, Zn₂O₄ at 1.5 Å, Zn₂Sn₂O₄ at 3.0 Å", "MoP ends, before relaxing and in one cell of its face, in Mo, P at 0.4 Å, Mo at 2.1 Å, P at 2.5 Å", "Zn₂SnO₄'s indices are on its ordered cell's axes, and its (100) is the (110) face of its parent spinel"], "other_endings": ["in the same DFT with Zn₂SnO₄ ending in ZnO₂, Zn₂Sn₂O₄ at 1.5 Å, Zn₂O₄ at 3.0 Å, which ranks 0.14 J/m² behind: electron barrier 0.15 eV, hole barrier 2.67 eV, dipole −0.04 eV and work of separation 1.90 J/m² (its joined cell's furthest atom, of Zn, moved 0.62 Å; less sure, for charge in r²SCAN's own bands)"], "bonding": "shortest distance across 2.03 Å (Mo–O, the film's atom first); contacts within 1.17 times their covalent radii and 0.7 Å of both atoms' shortest: Mo–O 7.4 per nm² at 2.03–2.20 Å, P–Zn 3.7 per nm² at 2.48–2.51 Å, Mo–Zn 1.9 per nm² at 2.60 Å, Mo–Sn 1.9 per nm² at 2.77 Å, P–Sn 1.9 per nm² at 2.82 Å", "structure": {"cell_A": [[6.236, 0.0, 0.0], [0.0, 8.66, 0.0], [0.0, 0.0, 50.4]], "symbols": "Zn Sn O O O O Zn Zn O O Zn Zn Sn Sn O O O O O O Zn Zn O O Zn Zn Sn Sn O O O O O O Zn Zn O O Zn Zn Sn Sn O O O O O O Zn Zn O O Zn Zn Sn Sn O O O O O O Zn Zn O O Zn Zn Sn Sn O O O O O O Zn Zn O O Zn Zn Sn Sn O O O O O O Zn Zn O O Zn Zn Sn Sn O O O O O O Zn Zn O O Zn Sn O O P Mo P Mo P Mo P Mo P Mo P Mo P Mo P Mo P Mo P Mo P Mo P Mo P Mo P Mo P Mo P Mo P Mo P Mo P Mo P Mo P Mo P Mo P Mo P Mo", "substrate_atoms": 112, "positions_from_the_learned_potential_A": [[0.74, 5.5, 7.45], [0.14, 8.66, 7.3], [0.67, 1.8, 6.86], [6.04, 6.8, 6.66], [1.66, 8.51, 8.56], [4.75, 8.6, 8.46], [1.65, 1.9, 8.54], [4.63, 6.72, 8.75], [1.52, 4.31, 8.58], [4.72, 4.63, 8.65], [4.68, 1.18, 9.96], [1.56, 7.45, 10.12], [3.13, 4.35, 9.94], [6.2, 4.28, 10.06], [3.19, 6.37, 10.1], [3.03, 2.31, 9.89], [6.18, 6.35, 10.09], [0.12, 2.26, 10.01], [4.64, 4.3, 11.44], [1.58, 4.3, 11.39], [4.68, 6.45, 11.57], [1.57, 2.18, 11.53], [4.67, 8.65, 11.63], [1.56, 0.05, 11.66], [1.56, 5.55, 13.03], [4.68, 3.11, 13.03], [0.0, 0.0, 13.03], [3.12, 0.0, 13.03], [0.11, 2.04, 13.03], [6.13, 6.62, 13.03], [3.01, 2.04, 13.03], [3.22, 6.62, 13.03], [1.56, 0.01, 14.43], [4.68, 8.65, 14.43], [1.56, 2.16, 14.52], [4.68, 6.49, 14.52], [1.56, 4.32, 14.62], [4.68, 4.34, 14.62], [4.68, 1.22, 16.02], [1.56, 7.44, 16.02], [3.12, 4.33, 16.02], [0.0, 4.33, 16.02], [3.22, 6.37, 16.02], [3.01, 2.29, 16.02], [6.13, 6.37, 16.02], [0.11, 2.29, 16.02], [4.68, 4.34, 17.42], [1.56, 4.32, 17.42], [4.68, 6.49, 17.52], [1.56, 2.16, 17.52], [4.68, 8.65, 17.61], [1.56, 0.01, 17.61], [1.56, 5.55, 19.01], [4.68, 3.11, 19.01], [0.0, 0.0, 19.01], [3.12, 0.0, 19.01], [0.11, 2.04, 19.01], [6.13, 6.62, 19.01], [3.01, 2.04, 19.01], [3.22, 6.62, 19.01], [1.56, 0.01, 20.41], [4.68, 8.65, 20.41], [1.56, 2.16, 20.51], [4.68, 6.49, 20.51], [1.56, 4.32, 20.6], [4.68, 4.34, 20.6], [4.68, 1.22, 22.0], [1.56, 7.44, 22.0], [3.12, 4.33, 22.0], [0.0, 4.33, 22.0], [3.22, 6.37, 22.0], [3.01, 2.29, 22.0], [6.13, 6.37, 22.0], [0.11, 2.29, 22.0], [4.68, 4.34, 23.4], [1.56, 4.32, 23.4], [4.68, 6.49, 23.5], [1.56, 2.16, 23.5], [4.68, 8.65, 23.6], [1.56, 0.01, 23.6], [1.56, 5.55, 25.0], [4.68, 3.11, 25.0], [0.0, 0.0, 25.0], [3.12, 0.0, 25.0], [0.11, 2.04, 25.0], [6.13, 6.62, 25.0], [3.01, 2.04, 25.0], [3.22, 6.62, 25.0], [1.56, 0.02, 26.39], [4.68, 8.61, 26.4], [1.57, 2.2, 26.44], [4.67, 6.46, 26.46], [1.56, 4.34, 26.59], [4.67, 4.37, 26.61], [4.65, 1.16, 28.01], [1.59, 7.51, 28.0], [3.09, 4.34, 28.03], [0.01, 4.31, 27.99], [3.23, 6.38, 28.1], [3.04, 2.29, 27.94], [6.21, 6.37, 28.04], [0.02, 2.26, 27.92], [4.69, 4.42, 29.34], [1.53, 4.04, 29.37], [4.85, 6.78, 29.35], [1.51, 2.01, 29.25], [4.53, 0.0, 29.58], [1.52, 0.13, 29.52], [4.69, 4.21, 31.17], [2.98, 8.49, 30.82], [2.98, 1.8, 31.57], [4.74, 6.23, 31.49], [3.05, 7.91, 43.74], [3.05, 1.75, 43.23], [4.61, 1.09, 41.58], [3.05, 7.86, 41.24], [4.6, 7.25, 39.49], [4.61, 1.06, 39.14], [3.05, 0.44, 37.38], [4.61, 7.24, 37.05], [4.58, 2.3, 35.29], [3.04, 0.41, 34.96], [4.7, 8.55, 33.16], [6.13, 6.57, 32.95], [1.49, 3.58, 43.74], [1.49, 6.08, 43.23], [3.05, 5.42, 41.58], [1.49, 3.53, 41.24], [3.05, 2.92, 39.49], [3.05, 5.39, 39.14], [1.49, 4.78, 37.37], [3.05, 2.92, 37.05], [3.06, 6.63, 35.26], [1.49, 4.81, 34.93], [3.01, 4.23, 33.08], [4.54, 2.28, 32.95], [6.17, 7.91, 43.74], [6.17, 1.75, 43.23], [1.49, 1.09, 41.58], [6.16, 7.86, 41.24], [1.49, 7.25, 39.49], [1.49, 1.06, 39.14], [6.17, 0.44, 37.4], [1.49, 7.25, 37.05], [1.51, 2.3, 35.29], [6.17, 0.47, 35.0], [1.39, 8.43, 33.13], [3.13, 6.66, 32.87], [4.61, 3.58, 43.74], [4.61, 6.08, 43.23], [6.17, 5.42, 41.58], [4.61, 3.53, 41.24], [6.16, 2.92, 39.49], [6.17, 5.39, 39.14], [4.61, 4.78, 37.37], [6.17, 2.92, 37.05], [6.15, 6.61, 35.29], [4.61, 4.75, 34.94], [6.22, 4.06, 33.06], [1.54, 2.24, 32.96]], "relaxed_positions_A": [[0.74, 5.5, 7.45], [0.14, 8.66, 7.3], [0.67, 1.8, 6.86], [6.04, 6.8, 6.66], [1.66, 8.51, 8.56], [4.75, 8.6, 8.46], [1.65, 1.9, 8.54], [4.63, 6.72, 8.75], [1.52, 4.31, 8.58], [4.72, 4.63, 8.65], [4.68, 1.18, 9.96], [1.56, 7.45, 10.12], [3.13, 4.35, 9.94], [6.2, 4.28, 10.06], [3.19, 6.37, 10.1], [3.03, 2.31, 9.89], [6.18, 6.35, 10.09], [0.12, 2.26, 10.01], [4.64, 4.3, 11.44], [1.58, 4.3, 11.39], [4.68, 6.45, 11.57], [1.57, 2.18, 11.53], [4.67, 8.65, 11.63], [1.56, 0.05, 11.66], [1.56, 5.55, 13.03], [4.68, 3.11, 13.03], [0.0, 0.0, 13.03], [3.12, 0.0, 13.03], [0.11, 2.04, 13.03], [6.13, 6.62, 13.03], [3.01, 2.04, 13.03], [3.22, 6.62, 13.03], [1.56, 0.01, 14.43], [4.68, 8.65, 14.43], [1.56, 2.16, 14.52], [4.68, 6.49, 14.52], [1.56, 4.32, 14.62], [4.68, 4.34, 14.62], [4.68, 1.22, 16.02], [1.56, 7.44, 16.02], [3.12, 4.33, 16.02], [0.0, 4.33, 16.02], [3.22, 6.37, 16.02], [3.01, 2.29, 16.02], [6.13, 6.37, 16.02], [0.11, 2.29, 16.02], [4.68, 4.34, 17.42], [1.56, 4.32, 17.42], [4.68, 6.49, 17.52], [1.56, 2.16, 17.52], [4.68, 8.65, 17.61], [1.56, 0.01, 17.61], [1.56, 5.55, 19.01], [4.68, 3.11, 19.01], [0.0, 0.0, 19.01], [3.12, 0.0, 19.01], [0.11, 2.04, 19.01], [6.13, 6.62, 19.01], [3.01, 2.04, 19.01], [3.22, 6.62, 19.01], [1.56, 0.01, 20.41], [4.68, 8.65, 20.41], [1.56, 2.16, 20.51], [4.68, 6.49, 20.51], [1.56, 4.32, 20.6], [4.68, 4.34, 20.6], [4.68, 1.22, 22.0], [1.56, 7.44, 22.0], [3.12, 4.33, 22.0], [0.0, 4.33, 22.0], [3.22, 6.37, 22.0], [3.01, 2.29, 22.0], [6.13, 6.37, 22.0], [0.11, 2.29, 22.0], [4.68, 4.34, 23.4], [1.56, 4.32, 23.4], [4.68, 6.49, 23.5], [1.56, 2.16, 23.5], [4.68, 8.65, 23.6], [1.56, 0.01, 23.6], [1.56, 5.55, 25.0], [4.68, 3.11, 25.0], [0.0, 0.0, 25.0], [3.12, 0.0, 25.0], [0.11, 2.04, 25.0], [6.13, 6.62, 25.0], [3.01, 2.04, 25.0], [3.22, 6.62, 25.0], [1.56, 0.02, 26.38], [4.68, 8.61, 26.39], [1.57, 2.2, 26.44], [4.67, 6.47, 26.48], [1.56, 4.33, 26.57], [4.67, 4.37, 26.6], [4.64, 1.16, 28.01], [1.59, 7.52, 28.01], [3.09, 4.34, 28.02], [0.01, 4.31, 27.98], [3.22, 6.38, 28.08], [3.04, 2.29, 27.94], [6.21, 6.37, 28.02], [0.02, 2.27, 27.92], [4.69, 4.46, 29.32], [1.53, 4.06, 29.35], [4.85, 6.75, 29.37], [1.49, 2.02, 29.26], [4.54, -0.02, 29.57], [1.53, 0.14, 29.51], [4.62, 4.2, 31.16], [3.0, 8.52, 30.82], [2.97, 1.82, 31.56], [4.75, 6.23, 31.5], [3.06, 7.84, 43.78], [3.06, 1.68, 43.27], [4.61, 1.01, 41.62], [3.05, 7.78, 41.29], [4.61, 7.18, 39.53], [4.61, 0.99, 39.19], [3.06, 0.4, 37.4], [4.61, 7.2, 37.09], [4.6, 2.3, 35.31], [3.03, 0.42, 34.98], [4.7, 8.58, 33.17], [6.13, 6.58, 32.95], [1.5, 3.51, 43.78], [1.5, 6.01, 43.27], [3.05, 5.34, 41.62], [1.49, 3.45, 41.29], [3.05, 2.85, 39.53], [3.05, 5.32, 39.19], [1.5, 4.74, 37.4], [3.06, 2.87, 37.09], [3.07, 6.63, 35.28], [1.48, 4.78, 34.98], [3.0, 4.25, 33.07], [4.57, 2.32, 32.96], [6.17, 7.84, 43.78], [6.17, 1.68, 43.27], [1.5, 1.01, 41.62], [6.17, 7.78, 41.29], [1.49, 7.18, 39.53], [1.5, 0.99, 39.19], [6.17, 0.41, 37.42], [1.5, 7.21, 37.08], [1.51, 2.3, 35.33], [6.19, 0.43, 35.02], [1.4, 8.43, 33.13], [3.11, 6.69, 32.9], [4.61, 3.51, 43.78], [4.61, 6.01, 43.27], [6.17, 5.34, 41.62], [4.61, 3.45, 41.29], [6.17, 2.85, 39.53], [6.17, 5.32, 39.19], [4.61, 4.74, 37.39], [6.17, 2.88, 37.08], [6.16, 6.6, 35.32], [4.64, 4.76, 34.95], [6.25, 4.08, 33.04], [1.55, 2.24, 32.97]], "largest_force_eV_per_A": 0.054}, "notes_on_the_results": {"known_limit": "An outer plane is only partly filled on Zn₂SnO₄(100) (which keeps ZnSnO₂ of a plane of Zn₂Sn₂O₄). Such a face's bare levels may be far from a real surface's, and so may the line-up where the crystals hardly bond. The crystals have begun to react or mix, which the values include, where atoms have lost at least half of their shortest bonds to their own crystal and are bonded to the other: 1 O of Zn₂SnO₄ (from Zn to Mo). Against measurements of liquid metals on crystals with a gap, this method's works of separation did worse than predicting no change. They are those of ideal, clean faces, and can be many times the measured ones, above all on diamond, SiC and nitrides. Our DFT code often warns that a k-mesh, which is shifted off Γ, lacks the crystal's symmetry. For 107 bulk crystals with that warning, the HSE06 gaps were within 0.1 eV of VASP's. Its effect on the slabs is untested.", "warnings": ["The Fermi level has reached r²SCAN's own conduction band, whose carriers hold it back, so the barriers are less sure. The edges are read just behind the relaxed atoms.", "The joined cell has rearranged, moving an atom of O in Zn₂SnO₄ by 1.7 Å, and another search could end elsewhere.", "Alone, the slab of Zn₂SnO₄ has rearranged, moving an atom of Zn by 3.4 Å. Its bare levels are that slab's, and the work is measured against it."]}, "run_times": ["structure search with the learned potential PET-MAD and D3 (160 atoms): 614 s on 16 vCPUs (AMD EPYC).", "r²SCAN+rVV10 potentials and edges of a bulk crystal in our DFT code (14 atoms): 10 s on 16 vCPUs (AMD EPYC).", "HSE06 band edges of a bulk crystal in our DFT code (14 atoms): 15 s on 16 vCPUs (AMD EPYC).", "r²SCAN+rVV10 relaxation of a slab in our DFT code, 5 runs (48 to 160 atoms): 60 to 372 s each on 16 vCPUs (AMD EPYC, Intel Xeon).", "r²SCAN+rVV10 single point of a slab in our DFT code, 2 runs (160 atoms): 184 to 259 s each on 60 vCPUs (AMD EPYC).", "r²SCAN+rVV10 single point of a slab in our DFT code, 3 runs (48 to 112 atoms): 46 to 231 s each on 16 vCPUs (Intel Xeon)."]}